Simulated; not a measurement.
{"material": "Pnma TiSi(210) on R-3c Al₂O₃(01-12)", "family": "metals on semiconductors and insulators", "design": {"substrate": "Al2O3", "film": "TiSi", "fit": 1}, "method": "One abrupt interface between two stoichiometric slabs in vacuum, at 0 K, with the film strained to the substrate. Indices are on the axes of each space group's standard setting. Each crystal was relaxed beforehand in r²SCAN+rVV10 in VASP. The learned potential PET-MAD ranked its faces and endings, and with D3 chose the arrangement, and but for magnetic metals and some other magnets set the film's thinning and inner displacements and each slab's far face, which DFT holds as they are. r²SCAN+rVV10 in our DFT code (PAW, 480 eV, dipole correction) relaxed up to 6 Å on each side of the interface, and the same atoms of each slab alone, for up to three pairs of endings. The values are those of the pair with the highest work of separation less the cost of its two cuts, which is the potential's less what the bare slabs gain in DFT. Band edges are those of the unstrained bulk crystals in HSE06, plus any spin–orbit shift from r²SCAN in VASP, lined up by the atoms' potentials in each slab's middle, and followed to the interface along any field there.", "check_against_measurements": {"summary": "The barriers were compared with published measurements on 249 pairs, whatever face was measured and with a pair's two barriers related by its measured gap, and were 0.45 eV off for electrons and 0.53 for holes (root mean square), with the largest misses on wide gaps. Their differences between two substrates under one metal beat predicting none, though for electrons only narrowly without the gaps of over 5 eV, but those between two metals on one substrate didn't: they were 0.44 eV off against 0.38, though 70% of those measured at 0.2 eV or more had the right sign. The works were compared with those of 62 pairs, mostly from liquid drops on ceramics or glass and then raised by 28% (the median by which the solid metals' calculated surface energies exceed their liquids' measured surface tensions), and were 0.76 J/m² too high on average, most of all on nitrides, SiC and diamond, and their differences were worse than predicting none (1.04 against 0.54 J/m²). The dipole is unchecked. Where two metals' barriers were calculated to differ by 0.65 eV or more, the measured difference was typically a third of that, so a ranking of metals is the calculation's, and may not hold in real contacts. The 25 electron barriers that were calculated at 0.6 eV or less, with 1.5 eV or more for holes, were 0.5 eV too low on average. About a fifth of the library was added after this comparison: most of its magnets, ordered alloys and semimetals, every crystal of over 24 atoms, and those with Pr, Nd or a noble gas. Eleven electron barriers with those metals, seven of them Cr's, were then 0.77 eV off, or 0.43 without Cr on BN, which was 2.2 eV too low. Three more were stopped unfinished.", "properties": {"electron barrier": {"bar": "missed, with an error in a change of substrate of 0.63 eV, against a bar of 0.40 and 1.31 for predicting no change", "least_change_taken_as_resolved": "0.65 eV"}, "hole barrier": {"bar": "missed, with an error in a change of substrate of 0.80 eV, against a bar of 0.40 and 1.71 for predicting no change", "least_change_taken_as_resolved": "0.8 eV"}}, "failed": {"a barrier's change between two metals on one substrate": "an error of 0.44 eV, against a bar of 0.40 and 0.38 for predicting no change", "work of separation": "an error in a change of 1.04 J/m², against a bar of 0.45 and 0.54 for predicting no change"}}, "known_limit": "Against measurements of liquid metals on crystals with a gap, this method's works of separation did worse than predicting no change. They are those of ideal, clean faces, and can be many times the measured ones, above all on diamond, SiC and nitrides. Our DFT code often warns that a k-mesh, which is shifted off Γ, lacks the crystal's symmetry. For 107 bulk crystals with that warning, the HSE06 gaps were within 0.1 eV of VASP's. Its effect on the slabs is untested.", "warnings": ["Nothing tests how far the two crystals would react in time, or whether this interface could be grown. Other faces, endings or oxygen contents can give very different values."], "substrate": {"formula": "Al2O3", "space_group": "R-3c", "lattice_lengths_A": [4.749, 4.749, 12.952], "face": "(01-12)", "cells_in_the_ending": 1, "outer_planes_before_relaxing": "O₂, Al₂ at 0.4 Å, O₂ at 1.1 Å, Al₂ at 1.8 Å", "on_the_relaxed_bare_face": "each element's outermost atom lies at a depth of 0.0 Å for O and 0.4 Å for Al", "hse06_gap_eV": 8.2, "r2scan_rvv10_gap_without_spin_orbit_coupling_eV": 7.18, "spin_orbit_coupling_included": false, "bare_ionisation_energy_eV": 8.26, "bare_electron_affinity_eV": 0.06}, "film": {"formula": "TiSi", "space_group": "Pnma", "lattice_lengths_A": [6.5, 3.627, 4.988], "face": "(210)", "cells_in_the_ending": 1, "outer_planes_before_relaxing": "Ti₂Si₂, Ti₂Si₂ at 0.7 Å, Ti₂Si₂ at 2.5 Å", "on_the_relaxed_bare_face": "each element's outermost atom lies at a depth of 0.0 Å for Si and 0.4 Å for Ti", "note": "The lattice lengths are the unstrained crystal's, and the bare levels the strained film's.", "bare_work_function_eV": 4.52}, "fit": "1 cell of TiSi(210) on 2 of Al₂O₃(01-12), with [001] along [01-1-1], in 48.6 Å² and 140 atoms; the film is strained by +2.5% and −2.5% in the plane and −0.1% along its normal", "values": {"electron_barrier_eV": 3.52, "hole_barrier_eV": 4.67, "work_of_separation_J_per_m2": 1.37, "shortest_distance_across_A": 2.09, "interface_dipole_eV": 0.93}, "standard_errors": {}, "definitions": {"electron_barrier_eV": "The substrate's conduction edge less the Fermi level.", "hole_barrier_eV": "The Fermi level less the substrate's valence edge.", "work_of_separation_J_per_m2": "The energy to part the interface into two relaxed slabs, with the film still strained.", "shortest_distance_across_A": "The shortest distance between an atom of the substrate and one of the film.", "interface_dipole_eV": "How far joining raises the film's levels against the substrate's, from where a common vacuum level puts them."}, "search": ["the learned potential PET-MAD, with D3's dispersion, relaxed 32 placings, and has a work of separation of 1.70 J/m² for this one", "Al₂O₃ ends, before relaxing and in one cell of its face, in O₂, Al₂ at 0.4 Å, O₂ at 1.1 Å, Al₂ at 1.8 Å", "TiSi ends, before relaxing and in one cell of its face, in Ti₂Si₂, Ti₂Si₂ at 0.7 Å, Ti₂Si₂ at 2.5 Å"], "other_endings": [], "bonding": "shortest distance across 2.09 Å (Ti–O, the film's atom first); contacts within 1.17 times their covalent radii and 0.7 Å of both atoms' shortest: Ti–O 6.2 per nm² at 2.09–2.42 Å, Si–Al 4.1 per nm² at 2.49–2.56 Å, Ti–Al 2.1 per nm² at 3.08 Å", "structure": {"cell_A": [[0.0, 5.115, 0.0], [-9.498, 0.0, 0.0], [0.0, 0.0, 43.2]], "symbols": "O O Al Al O O Al Al O O O O Al Al O O Al Al O O O O Al Al O O Al Al O O O O Al Al O O Al Al O O O O Al Al O O Al Al O O O O Al Al O O Al Al O O O O Al Al O O Al Al O O O O Al Al O O Al Al O O O O Al Al O O Al Al O O O O Al Al O O Al Al O O Si Si Ti Ti Ti Ti Si Si Si Si Ti Ti Ti Ti Si Si Si Si Ti Ti Ti Ti Si Si Si Si Ti Ti Ti Ti Si Si Si Si Ti Ti Ti Ti Si Si", "substrate_atoms": 100, "positions_from_the_learned_potential_A": [[-1.61, 1.02, 7.44], [-0.77, 3.57, 7.44], [-0.13, 0.12, 7.85], [-2.24, 2.68, 7.85], [-3.3, 4.15, 8.35], [-3.82, 1.6, 8.35], [-2.39, 0.47, 9.13], [-4.73, 3.03, 9.13], [-0.73, 4.85, 9.58], [-1.64, 2.29, 9.58], [-4.01, 3.12, 10.86], [-3.11, 0.56, 10.85], [-2.37, 2.35, 11.24], [-0.0, 4.91, 11.24], [-0.92, 1.23, 11.95], [-1.45, 3.79, 11.95], [-4.75, 2.68, 12.66], [-2.37, 0.12, 12.66], [-3.1, 1.91, 13.01], [-4.02, 4.47, 13.01], [-1.65, 0.21, 14.36], [-0.73, 2.76, 14.36], [-0.0, 4.55, 14.71], [-2.37, 2.0, 14.71], [-3.29, 3.44, 15.42], [-3.83, 0.88, 15.42], [-2.37, 4.88, 16.13], [-4.75, 2.32, 16.13], [-0.73, 4.11, 16.48], [-1.65, 1.56, 16.48], [-4.02, 2.41, 17.83], [-3.1, 4.97, 17.83], [-2.37, 1.64, 18.18], [-0.0, 4.2, 18.18], [-0.92, 0.53, 18.89], [-1.46, 3.09, 18.89], [-4.75, 1.96, 19.6], [-2.38, 4.53, 19.59], [-3.1, 1.2, 19.97], [-4.02, 3.76, 19.97], [-1.66, 4.63, 21.28], [-0.72, 2.08, 21.29], [-0.0, 3.88, 21.65], [-2.35, 1.31, 21.66], [-3.29, 2.71, 22.4], [-3.83, 0.15, 22.42], [-2.36, 4.21, 23.03], [-4.8, 1.57, 23.08], [-0.73, 3.44, 23.37], [-1.6, 0.86, 23.45], [-6.36, 1.02, 7.44], [-5.51, 3.57, 7.44], [-4.88, 0.12, 7.85], [-6.99, 2.68, 7.85], [-8.05, 4.15, 8.35], [-8.57, 1.6, 8.35], [-7.14, 0.47, 9.13], [-9.48, 3.03, 9.13], [-5.48, 4.85, 9.58], [-6.39, 2.29, 9.58], [-8.76, 3.12, 10.86], [-7.86, 0.56, 10.85], [-7.12, 2.35, 11.24], [-4.75, 4.91, 11.24], [-5.67, 1.23, 11.95], [-6.2, 3.79, 11.95], [-9.5, 2.68, 12.66], [-7.12, 0.12, 12.66], [-7.85, 1.91, 13.01], [-8.77, 4.47, 13.01], [-6.4, 0.21, 14.36], [-5.48, 2.76, 14.36], [-4.75, 4.55, 14.71], [-7.12, 2.0, 14.71], [-8.04, 3.44, 15.42], [-8.58, 0.88, 15.42], [-7.12, 4.88, 16.13], [-9.5, 2.32, 16.13], [-5.48, 4.11, 16.48], [-6.4, 1.56, 16.48], [-8.77, 2.41, 17.83], [-7.85, 4.97, 17.83], [-7.12, 1.64, 18.18], [-4.75, 4.2, 18.18], [-5.67, 0.52, 18.89], [-6.2, 3.08, 18.9], [-9.5, 1.97, 19.6], [-7.12, 4.53, 19.6], [-7.85, 1.2, 19.97], [-8.77, 3.77, 19.96], [-6.4, 4.58, 21.3], [-5.47, 2.02, 21.3], [-4.75, 3.81, 21.67], [-7.13, 1.28, 21.68], [-8.05, 2.72, 22.4], [-8.59, 0.19, 22.42], [-7.09, 4.19, 23.07], [-0.03, 1.69, 23.09], [-5.47, 3.31, 23.41], [-6.41, 0.76, 23.43], [-0.79, 1.73, 35.76], [-5.54, 0.68, 35.76], [-8.0, 0.54, 35.29], [-3.25, 1.87, 35.29], [-1.27, 4.39, 34.91], [-6.02, 3.12, 34.91], [-8.55, 3.15, 35.07], [-3.8, 4.37, 35.07], [-7.68, 1.81, 33.18], [-2.93, 0.59, 33.18], [-5.44, 0.58, 33.08], [-0.69, 1.82, 33.08], [-8.23, 4.41, 32.6], [-3.48, 3.1, 32.6], [-5.98, 3.25, 32.41], [-1.23, 4.27, 32.41], [-5.1, 1.75, 30.79], [-0.34, 0.66, 30.79], [-2.86, 0.56, 30.64], [-7.6, 1.83, 30.64], [-5.63, 4.4, 30.17], [-0.88, 3.13, 30.17], [-3.39, 3.2, 30.06], [-8.14, 4.32, 30.05], [-2.5, 1.76, 28.38], [-7.26, 0.65, 28.36], [-0.27, 0.55, 28.23], [-5.02, 1.85, 28.23], [-3.06, 4.42, 27.87], [-7.81, 3.11, 27.83], [-0.82, 3.18, 27.58], [-5.56, 4.36, 27.61], [-9.35, 1.69, 25.9], [-4.62, 0.71, 25.82], [-7.08, 0.64, 25.72], [-2.36, 1.7, 25.81], [-0.5, 4.33, 25.27], [-5.25, 3.19, 25.42], [-7.71, 3.26, 25.36], [-2.97, 4.17, 25.44]], "relaxed_positions_A": [[-1.61, 1.02, 7.44], [-0.77, 3.57, 7.44], [-0.13, 0.12, 7.85], [-2.24, 2.68, 7.85], [-3.3, 4.15, 8.35], [-3.82, 1.6, 8.35], [-2.39, 0.47, 9.13], [-4.73, 3.03, 9.13], [-0.73, 4.85, 9.58], [-1.64, 2.29, 9.58], [-4.01, 3.12, 10.86], [-3.11, 0.56, 10.85], [-2.37, 2.35, 11.24], [-0.0, 4.91, 11.24], [-0.92, 1.23, 11.95], [-1.45, 3.79, 11.95], [-4.75, 2.68, 12.66], [-2.37, 0.12, 12.66], [-3.1, 1.91, 13.01], [-4.02, 4.47, 13.01], [-1.65, 0.21, 14.36], [-0.73, 2.76, 14.36], [0.0, 4.55, 14.71], [-2.37, 2.0, 14.71], [-3.29, 3.44, 15.42], [-3.83, 0.88, 15.42], [-2.37, 4.88, 16.13], [-4.75, 2.32, 16.13], [-0.73, 4.11, 16.48], [-1.65, 1.56, 16.48], [-4.02, 2.41, 17.83], [-3.1, 4.97, 17.83], [-2.37, 1.64, 18.18], [0.0, 4.2, 18.18], [-0.92, 0.53, 18.89], [-1.45, 3.09, 18.89], [-4.75, 1.96, 19.6], [-2.38, 4.53, 19.6], [-3.1, 1.2, 19.97], [-4.02, 3.75, 19.97], [-1.65, 4.63, 21.28], [-0.72, 2.08, 21.29], [0.01, 3.88, 21.65], [-2.35, 1.3, 21.67], [-3.28, 2.71, 22.39], [-3.82, 0.15, 22.41], [-2.35, 4.21, 23.04], [-4.8, 1.57, 23.07], [-0.72, 3.44, 23.39], [-1.58, 0.85, 23.44], [-6.36, 1.02, 7.44], [-5.51, 3.57, 7.44], [-4.88, 0.12, 7.85], [-6.99, 2.68, 7.85], [-8.05, 4.15, 8.35], [-8.57, 1.6, 8.35], [-7.14, 0.47, 9.13], [-9.48, 3.03, 9.13], [-5.48, 4.85, 9.58], [-6.39, 2.29, 9.58], [-8.76, 3.12, 10.86], [-7.86, 0.56, 10.85], [-7.12, 2.35, 11.24], [-4.75, 4.91, 11.24], [-5.67, 1.23, 11.95], [-6.2, 3.79, 11.95], [-9.5, 2.68, 12.66], [-7.12, 0.12, 12.66], [-7.85, 1.91, 13.01], [-8.77, 4.47, 13.01], [-6.4, 0.21, 14.36], [-5.48, 2.76, 14.36], [-4.75, 4.55, 14.71], [-7.12, 2.0, 14.71], [-8.04, 3.44, 15.42], [-8.58, 0.88, 15.42], [-7.12, 4.88, 16.13], [-9.5, 2.32, 16.13], [-5.48, 4.11, 16.48], [-6.4, 1.56, 16.48], [-8.77, 2.41, 17.83], [-7.85, 4.97, 17.83], [-7.12, 1.64, 18.18], [-4.75, 4.2, 18.18], [-5.67, 0.52, 18.89], [-6.2, 3.08, 18.89], [-9.49, 1.97, 19.6], [-7.11, 4.52, 19.6], [-7.85, 1.2, 19.97], [-8.76, 3.77, 19.96], [-6.39, 4.57, 21.3], [-5.47, 2.01, 21.29], [-4.74, 3.81, 21.68], [-7.13, 1.26, 21.69], [-8.04, 2.73, 22.39], [-8.57, 0.19, 22.41], [-7.06, 4.17, 23.08], [-0.03, 1.69, 23.06], [-5.46, 3.29, 23.42], [-6.39, 0.75, 23.43], [-0.92, 1.75, 35.82], [-5.67, 0.69, 35.82], [-8.13, 0.56, 35.35], [-3.38, 1.89, 35.35], [-1.4, 4.41, 34.97], [-6.15, 3.14, 34.97], [-8.68, 3.17, 35.13], [-3.93, 4.39, 35.13], [-7.81, 1.83, 33.24], [-3.06, 0.61, 33.24], [-5.57, 0.6, 33.14], [-0.82, 1.84, 33.14], [-8.35, 4.43, 32.66], [-3.61, 3.12, 32.66], [-6.1, 3.27, 32.47], [-1.35, 4.29, 32.47], [-5.23, 1.77, 30.85], [-0.47, 0.67, 30.85], [-2.99, 0.58, 30.7], [-7.73, 1.85, 30.7], [-5.76, 4.41, 30.23], [-1.01, 3.15, 30.23], [-3.52, 3.22, 30.1], [-8.26, 4.33, 30.09], [-2.59, 1.78, 28.44], [-7.35, 0.67, 28.41], [-0.36, 0.56, 28.27], [-5.1, 1.87, 28.27], [-3.12, 4.43, 27.9], [-7.88, 3.14, 27.86], [-0.89, 3.2, 27.63], [-5.63, 4.37, 27.68], [-9.4, 1.73, 25.94], [-4.66, 0.66, 25.88], [-7.14, 0.62, 25.73], [-2.41, 1.75, 25.86], [-0.52, 4.35, 25.29], [-5.26, 3.14, 25.49], [-7.73, 3.25, 25.38], [-3.01, 4.2, 25.43]], "largest_force_eV_per_A": 0.074}, "run_times": ["structure search with the learned potential PET-MAD and D3 (140 atoms): 514 s on 16 vCPUs (AMD EPYC).", "r²SCAN+rVV10 potentials and edges of a bulk crystal in our DFT code (10 atoms): 8 s on 16 vCPUs (AMD EPYC).", "HSE06 band edges of a bulk crystal in our DFT code (10 atoms): 20 s on 16 vCPUs (Intel Xeon).", "r²SCAN+rVV10 relaxation of a slab in our DFT code, 3 runs (40 to 140 atoms): 65 to 320 s each on 16 vCPUs (Intel Xeon).", "r²SCAN+rVV10 single point of a slab in our DFT code, 3 runs (40 to 140 atoms): 39 to 198 s each on 16 vCPUs (Intel Xeon)."]}